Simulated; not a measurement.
{"series": "Ta clusters on monolayer WSe₂", "what_changes": "the number of atoms", "about": "These values are gathered from the members' own records, and the series may have further members that aren't given here. A pair of members is compared in the methods that have both. The methods disagree on it if two put it in opposite orders, each by more than any stated margin, and it's otherwise too close to tell if one is within that margin. Signs are counted likewise. A percentage is null where the mean size is within the margin. Agreement between methods doesn't show that they're right.", "quantities": [{"quantity": "heaped less flat, for the whole cluster (positive if flat is lower), in eV", "methods_and_checks": ["Slab DFT in our DFT code, on the lowest flat and heaped clusters that a search with learned potentials and DFT found. Each semilocal method relaxed those, and any hybrid's or VASP's values are single points. A positive binding is a gain. One that breaks or much stretches a bond of the slab counts as reacted, and is used only where no other was found, or where most clusters react. A cluster is heaped if an atom sits on top of others, or stands over 1.2 Å above one and clearly further from the slab, so an upright one counts. Any other is called flat, and can be tilted, puckered or even three-dimensional. Either may be a saddle. This method missed our own marks against measurements. In r²SCAN+rVV10, dimers' binding on metals had a median error of 47% (0.09 eV; always guessing the measured median gives 34%), too strong in 6 of 14, with the right sign in 10 of 11 changes over 0.1 eV. Lone atoms' binding, nearly all on metals, had a median error of 26% (0.53 eV; always guessing the measured median gives 15%), too strong in 21 of 26, with the right sign in 48 of 62 changes over 0.1 eV. Whether the flat cluster of six is the lower gave the observed wetting in 50 of 59 pairs, and wrongly said 'wets' in 9 and 'does not wet' in 0, while guessing that metals alone are wetted gets 50. No nitride, silica or passivated face was among these. The search can miss a form's lowest cluster, and the slab, its mesh or a sheet's cell can be too small. A search of twice the effort from another seed, on 25 random pairs whose surface mostly stays intact, ended over 0.1 eV lower for 8 of 129 structures and as much higher for 1 (by at most 1.2 eV, or 11% of that one's binding against free atoms). It found 6 forms that the first hadn't, and missed 3. With a denser mesh (and a metal one layer thicker) or a wider sheet, the binding per atom of 12 clusters of four against free atoms moved by at most 0.09 eV (2%). Heaped less flat moved by at most 0.11 eV (10% of its mean size), but for one case whose new search missed the lowest heap, by 2.0 eV."], "members": [{"member": "2 atoms", "note": "Its flat form's atoms differ in height by 0.8 Å, so that form isn't a level layer. A reacted structure lies 4.8 eV lower in r²SCAN+rVV10. Its own record lists doubts.", "r²SCAN+rVV10": 1.01, "PBEsol": 1.03, "rev-vdW-DF2": 0.84, "HSE06+D3(BJ)": 1.23}, {"member": "3 atoms", "note": "Its own record lists doubts.", "r²SCAN+rVV10": 0.82, "PBEsol": 0.98, "rev-vdW-DF2": 0.72}, {"member": "4 atoms", "note": "Its own record lists doubts.", "r²SCAN+rVV10": -0.95, "PBEsol": -1.14, "rev-vdW-DF2": -1.01, "HSE06+D3(BJ)": -0.94}, {"member": "5 atoms", "note": "Its flat form's atoms differ in height by 1.3 Å, so that form isn't a level layer. A reacted structure lies 2.1 eV lower in r²SCAN+rVV10. Its own record lists doubts.", "r²SCAN+rVV10": -2.11, "PBEsol": -2.2, "rev-vdW-DF2": -2.06}, {"member": "6 atoms", "note": "Its own record lists doubts.", "r²SCAN+rVV10": -3.93, "PBEsol": -4.14, "rev-vdW-DF2": -3.69, "HSE06+D3(BJ)": -3.82}], "agreement": {"margin": 0.05, "all methods": {"on_each_member's_sign": {"agree": 5, "disagree": 0}, "on_each_pair's_order": {"agree": 9, "disagree": 0, "too_close_to_tell": 1}}, "PBEsol against r²SCAN+rVV10": {"on_each_member's_sign": {"agree": 5, "disagree": 0}, "on_each_pair's_order": {"agree": 9, "disagree": 0, "too_close_to_tell": 1}, "mean_difference": -0.062, "mean_absolute_difference_as_percent_of_the_mean_size": 7.6, "mean_absolute_difference_in_changes_between_members_as_percent_of_their_mean_size": 7.4}, "rev-vdW-DF2 against r²SCAN+rVV10": {"on_each_member's_sign": {"agree": 5, "disagree": 0}, "on_each_pair's_order": {"agree": 10, "disagree": 0}, "mean_difference": -0.008, "mean_absolute_difference_as_percent_of_the_mean_size": 7.0, "mean_absolute_difference_in_changes_between_members_as_percent_of_their_mean_size": 7.6}, "HSE06+D3(BJ) against r²SCAN+rVV10": {"on_each_member's_sign": {"agree": 3, "disagree": 0}, "on_each_pair's_order": {"agree": 3, "disagree": 0}, "mean_difference": 0.113, "mean_absolute_difference_as_percent_of_the_mean_size": 5.8, "mean_absolute_difference_in_changes_between_members_as_percent_of_their_mean_size": 4.3}}}, {"quantity": "binding of the last atom, against a lone adatom, in eV", "methods_and_checks": ["Slab DFT in our DFT code, on the lowest flat and heaped clusters that a search with learned potentials and DFT found. Each semilocal method relaxed those, and any hybrid's or VASP's values are single points. A positive binding is a gain. One that breaks or much stretches a bond of the slab counts as reacted, and is used only where no other was found, or where most clusters react. A cluster is heaped if an atom sits on top of others, or stands over 1.2 Å above one and clearly further from the slab, so an upright one counts. Any other is called flat, and can be tilted, puckered or even three-dimensional. Either may be a saddle. This method missed our own marks against measurements. In r²SCAN+rVV10, dimers' binding on metals had a median error of 47% (0.09 eV; always guessing the measured median gives 34%), too strong in 6 of 14, with the right sign in 10 of 11 changes over 0.1 eV. Lone atoms' binding, nearly all on metals, had a median error of 26% (0.53 eV; always guessing the measured median gives 15%), too strong in 21 of 26, with the right sign in 48 of 62 changes over 0.1 eV. Whether the flat cluster of six is the lower gave the observed wetting in 50 of 59 pairs, and wrongly said 'wets' in 9 and 'does not wet' in 0, while guessing that metals alone are wetted gets 50. No nitride, silica or passivated face was among these. The search can miss a form's lowest cluster, and the slab, its mesh or a sheet's cell can be too small. A search of twice the effort from another seed, on 25 random pairs whose surface mostly stays intact, ended over 0.1 eV lower for 8 of 129 structures and as much higher for 1 (by at most 1.2 eV, or 11% of that one's binding against free atoms). It found 6 forms that the first hadn't, and missed 3. With a denser mesh (and a metal one layer thicker) or a wider sheet, the binding per atom of 12 clusters of four against free atoms moved by at most 0.09 eV (2%). Heaped less flat moved by at most 0.11 eV (10% of its mean size), but for one case whose new search missed the lowest heap, by 2.0 eV."], "members": [{"member": "2 atoms", "note": "Its flat form's atoms differ in height by 0.8 Å, so that form isn't a level layer. A reacted structure lies 4.8 eV lower in r²SCAN+rVV10. Its own record lists doubts.", "r²SCAN+rVV10": 2.51, "HSE06+D3(BJ)": 2.6}, {"member": "3 atoms", "note": "Its own record lists doubts.", "r²SCAN+rVV10": 4.25}, {"member": "4 atoms", "note": "Its own record lists doubts.", "r²SCAN+rVV10": 4.27}, {"member": "5 atoms", "note": "Its flat form's atoms differ in height by 1.3 Å, so that form isn't a level layer. A reacted structure lies 2.1 eV lower in r²SCAN+rVV10. Its own record lists doubts.", "r²SCAN+rVV10": 4.31}, {"member": "6 atoms", "note": "Its own record lists doubts.", "r²SCAN+rVV10": 4.97}]}, {"quantity": "energy per atom over the bulk metal, in eV", "methods_and_checks": ["Slab DFT in our DFT code, on the lowest flat and heaped clusters that a search with learned potentials and DFT found. Each semilocal method relaxed those, and any hybrid's or VASP's values are single points. A positive binding is a gain. One that breaks or much stretches a bond of the slab counts as reacted, and is used only where no other was found, or where most clusters react. A cluster is heaped if an atom sits on top of others, or stands over 1.2 Å above one and clearly further from the slab, so an upright one counts. Any other is called flat, and can be tilted, puckered or even three-dimensional. Either may be a saddle. This method missed our own marks against measurements. In r²SCAN+rVV10, dimers' binding on metals had a median error of 47% (0.09 eV; always guessing the measured median gives 34%), too strong in 6 of 14, with the right sign in 10 of 11 changes over 0.1 eV. Lone atoms' binding, nearly all on metals, had a median error of 26% (0.53 eV; always guessing the measured median gives 15%), too strong in 21 of 26, with the right sign in 48 of 62 changes over 0.1 eV. Whether the flat cluster of six is the lower gave the observed wetting in 50 of 59 pairs, and wrongly said 'wets' in 9 and 'does not wet' in 0, while guessing that metals alone are wetted gets 50. No nitride, silica or passivated face was among these. The search can miss a form's lowest cluster, and the slab, its mesh or a sheet's cell can be too small. A search of twice the effort from another seed, on 25 random pairs whose surface mostly stays intact, ended over 0.1 eV lower for 8 of 129 structures and as much higher for 1 (by at most 1.2 eV, or 11% of that one's binding against free atoms). It found 6 forms that the first hadn't, and missed 3. With a denser mesh (and a metal one layer thicker) or a wider sheet, the binding per atom of 12 clusters of four against free atoms moved by at most 0.09 eV (2%). Heaped less flat moved by at most 0.11 eV (10% of its mean size), but for one case whose new search missed the lowest heap, by 2.0 eV."], "members": [{"member": "2 atoms", "note": "Its flat form's atoms differ in height by 0.8 Å, so that form isn't a level layer. A reacted structure lies 4.8 eV lower in r²SCAN+rVV10. Its own record lists doubts.", "r²SCAN+rVV10": 5.07, "PBEsol": 5.02, "rev-vdW-DF2": 4.84}, {"member": "3 atoms", "note": "Its own record lists doubts.", "r²SCAN+rVV10": 4.07, "PBEsol": 3.89, "rev-vdW-DF2": 3.83}, {"member": "4 atoms", "note": "Its own record lists doubts.", "r²SCAN+rVV10": 3.56, "PBEsol": 3.4, "rev-vdW-DF2": 3.26}, {"member": "5 atoms", "note": "Its flat form's atoms differ in height by 1.3 Å, so that form isn't a level layer. A reacted structure lies 2.1 eV lower in r²SCAN+rVV10. Its own record lists doubts.", "r²SCAN+rVV10": 3.25, "PBEsol": 3.1, "rev-vdW-DF2": 3.01}, {"member": "6 atoms", "note": "Its own record lists doubts.", "r²SCAN+rVV10": 2.94, "PBEsol": 2.8, "rev-vdW-DF2": 2.73}], "agreement": {"margin": 0.04, "all methods": {"on_each_member's_sign": {"agree": 5, "disagree": 0}, "on_each_pair's_order": {"agree": 10, "disagree": 0}}, "PBEsol against r²SCAN+rVV10": {"on_each_member's_sign": {"agree": 5, "disagree": 0}, "on_each_pair's_order": {"agree": 10, "disagree": 0}, "mean_difference": -0.136, "mean_absolute_difference_as_percent_of_the_mean_size": 3.6, "mean_absolute_difference_in_changes_between_members_as_percent_of_their_mean_size": 5.5}, "rev-vdW-DF2 against r²SCAN+rVV10": {"on_each_member's_sign": {"agree": 5, "disagree": 0}, "on_each_pair's_order": {"agree": 10, "disagree": 0}, "mean_difference": -0.244, "mean_absolute_difference_as_percent_of_the_mean_size": 6.5, "mean_absolute_difference_in_changes_between_members_as_percent_of_their_mean_size": 3.7}}}]}